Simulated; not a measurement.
{"formula": "BaSrTi2O6", "space_group": "Fm-3m", "property": "relaxed structure and ground state", "method": {"name": "PBEsol", "program": "dft", "in_general": "The crystal is relaxed with density functional theory in a plane-wave PAW code, using PBEsol, a GGA functional, with spin. DFT starts from a learned potential's guess (PET-MAD or PET-OMat) where that lies near the starting structure, and from the starting structure too where the guess goes far. A few collinear magnetic orders are tried wherever a moment survives, and the relaxation keeps the starting symmetry unless such an order lowers it. All this is at 0 K, for perfectly ordered crystals, without zero-point energy, spin–orbit coupling, a Hubbard U or long-range dispersion forces.", "caveats": ["The real crystal has Ba and Sr at random. This is an ordered cubic model of it, in which they alternate."]}, "values": {"volume_Å3_per_atom": 12.16, "density_g_per_cm3": 5.69, "formation_energy_eV_per_atom": -3.229, "band_gap_eV": 1.83, "least_direct_gap_eV": 1.83, "magnetic_order": "none"}, "structure": {"cell": {"a": 7.865}, "sites": [["Ba", "4a", 0, 0, 0], ["Sr", "4b", 0.5, 0.5, 0.5], ["Ti", "8c", 0.25, 0.25, 0.25], ["O", "24d", 0, 0.25, 0.25]], "relaxed_in": "PBEsol", "starting_structure": "a guess, made by putting Sr on some of the Ba sites of a supercell of BaTiO3", "before_relaxation": {"space_group": "Fm-3m", "cell": {"a": 7.899}, "sites": [["Ba", "4a", 0, 0, 0], ["Sr", "4b", 0.5, 0.5, 0.5], ["Ti", "8c", 0.25, 0.25, 0.25], ["O", "24d", 0, 0.25, 0.25]]}}, "notes_on_the_results": {"notes": ["Relaxed BaSrTi₂O₆: space group Fm-3m, 10 atoms in the primitive cell, 12.16 Å³ per atom, 5.69 g/cm³", "Neighbours: Ba has 12 O at 2.78 Å [BaO₁₂ cuboctahedron]. Sr has 12 O at 2.78 Å [SrO₁₂ cuboctahedron]. Ti has 6 O at 1.97 Å [TiO₆ octahedron]. O has 2 Ti at 1.97 Å (180° apart), 2 Ba at 2.78 Å and 2 Sr at 2.78 Å. The shortest Ba–Ti distance is 3.41 Å, Sr–Ti 3.41 Å, Ba–Sr 3.93 Å and Ti–Ti 3.93 Å.", "Formation energy: −3.229 eV per atom, from bcc Ba (space group Im-3m), fcc Sr (space group Fm-3m), ω-Ti (space group P6/mmm; PBEsol puts this form 14 meV per atom lower than hcp Ti) and O₂ molecules.", "Magnetism: no moments survive from a start with parallel spins.", "Band gap (PBEsol): 1.83 eV, direct, at Γ."]}, "run_times": {"this_calculation": ["The learned potential PET-MAD, first guess at the structure, which DFT may not use (10 atoms): 14 s on 4 vCPUs (AMD EPYC).", "PBEsol single point, 2 runs (10 atoms): 5 s (7×7×7 k-mesh) and 6 s (4×4×4 k-mesh, spin-polarised) on 4 vCPUs (Intel Xeon).", "PBEsol relaxation (10 atoms, 4×4×4 k-mesh, 5 steps): 6 s on 4 vCPUs (Intel Xeon).", "PBEsol single point with band energies, 2 runs (10 atoms, 4×4×4 k-mesh): 4 s (bands at 2 k-points) and 6 s (bands at 32 k-points) on 4 vCPUs (Intel Xeon).", "Together these used 2.7 vCPU-minutes."]}}